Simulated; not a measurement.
{"reaction": "HfF4 + Si2H6 → HfHF3 + SiH3SiH2F", "what": "Exchange of ligands in the gas: F on Hf changes places with H on the Si of Si2H6.", "about": "One reaction of two uncharged molecules in the gas. The first is a precursor for atomic layer or chemical vapour deposition, a fragment of one or the product of its earlier exchanges, and the other a co-reactant, etchant, by-product or radical that it may meet. Such reactions run where doses overlap, and are only analogues of those on a surface. The reaction was listed by rule, so the same pair may react faster in another way, and its molecules may never have been made. Each is taken as a monomer, though some, such as BH3 and many of Al's, dimerise. Formulas show which atoms are joined, and no multiple bonds.", "method": {"program": "PySCF 2.15.1, in Gaussian basis sets with density fitting. Elements beyond Kr have scalar-relativistic core potentials, and lighter ones no relativity.", "search": "The learned potential OrbMol-v2 searched each molecule's shapes, conformers and spins. It sought the path from random guesses with the bonds half made, and by drawing the free molecules together, and followed each saddle down on both sides. Isomers of one complex are taken to interconvert freely.", "structures": "The lowest few forms of each molecule and the lowest path's saddles were relaxed in ωB97X-D3(BJ), in def2-TZVP with def2-SVP on C and H. So were that path's intermediates, and the reactants' complex and the deepest one where the potential binds them by over 34 kJ/mol, in one whole spin. That functional also gave the harmonic vibrations (by finite differences), the dipoles, the Mayer bond orders and the Hirshfeld charges, whose free atoms are spherical, spin-restricted Hartree–Fock ones.", "energies": "Single points on those structures in def2-TZVPD, with no counterpoise correction. ωB97M-V is the main method, and each molecule has the spin that is lowest in it. Open shells are unrestricted, and so is a singlet saddle, pair's complex or molecule with a partly filled d shell, where ωB97X-D3(BJ) finds that lower. Those states were tested for stability only in that functional, from which the others start. The d⁰ molecules of Cr, Ru and Os were tested too, unless a doubt says otherwise, but are taken as open shells only where all four functionals prefer that by 8 kJ/mol or more, since exact exchange favours it. Other singlet molecules are restricted and untested. r²SCAN has no exact exchange, and usually puts barriers too low. Spin–orbit coupling is left out, but for the levels of free O, OH and halogen atoms, which are from separate first-order PBE0 runs in our DFT code.", "CCSD(T)": "On restricted Hartree–Fock orbitals with a frozen core, in def2-TZVPP, plus MP2's change on going to def2-QZVPP. It isn't extrapolated to a complete basis. Transition metals' outer s and p shells, and the d shells of Ga to Br and In to I, are correlated in these valence bases with no counterpoise correction, which overbinds their saddles and complexes (by up to 26 kJ/mol, or 39%, in a few tests in MP2).", "thermal_terms": "Ideal gases at 1 bar, of rigid rotors with unscaled harmonic vibrations, each in one conformer. The entropy of modes under about 100 cm⁻¹ is damped by Grimme's formula. All the methods share these terms.", "rates": "Transition-state theory from the free reactants over each saddle, with Eckart's tunnelling. That is in series with their meeting, as hard spheres 5 Å across, and with the products' parting, by detailed balance with such a meeting (or for a single product, with its falling apart at kT/h). They're forward rates, in the limit of high pressure, with any complex in a steady state. An error of 10 kJ/mol changes one eightfold at 300 °C. The shared entropies' error can be tenfold too, and isn't in the spread."}, "known_errors": ["Against measurements on small molecules, ωB97M-V missed three of our five marks. Its reaction enthalpies are off by 7 kJ/mol on average (8%) in 27 cases with no transition metal, which passed, and by 20 (24%) in 14 with one, which missed. Its 16 rates of abstraction are off threefold on average, which passed. Its 12 other rates are off twentyfold, and their changes between like cases by 106%, which missed. The worst are its only two of transition metals: Ti(NMe2)4 with NH3 is ten million times too slow, for no known reason, and Fe(CO)4 with H2, which changes spin, 20,000 times too fast. Its 20 activation energies are off by 7 kJ/mol (42%), which missed. In that order CCSD(T), which lacks that Ti case, is off by 6%, 16%, elevenfold, eightfold and 21%. Four more cases have no calculated rate. Nearly all the rates are of silanes and germanes, and none is of Mo, W, Ru, Rh or Ir, nor of an exchange between centres, a silylation, an addition to an oxo or a transfer of O.", "In 47 random cases with a rate, most of them small, a separate search from other random starts gave one over ten times higher in 1 (2%), by 300,000 times, and over ten times lower in 2.", "DFT refines only the potential's lowest saddle for a stage, unless that fails. "], "molecules": {"HfF4": {"spin": "singlet", "reacting_bonds": ["Hf–F 1.90 Å, order 0.98"], "charges_e": ["Hf +1.07"], "dipole_D": 0.01, "symmetry_number": 12}, "Si2H6": {"spin": "singlet", "reacting_bonds": ["Si–H 1.49 Å, order 0.95"], "charges_e": ["Si +0.20"], "dipole_D": 0.0, "symmetry_number": 6}, "HfHF3": {"spin": "singlet", "reacting_bonds": ["Hf–H 1.85 Å, order 0.97"], "charges_e": ["Hf +0.96"], "dipole_D": 0.04, "symmetry_number": 3}, "SiH3SiH2F": {"spin": "singlet", "reacting_bonds": ["Si–F 1.61 Å, order 1.06"], "charges_e": ["Si +0.33"], "dipole_D": 1.31, "symmetry_number": 1}}, "reaction_enthalpy_at_298_K_kJ_mol": {"ωB97M-V": 94.9, "PW6B95-D3(BJ)": 97.9, "PBE0-D3(BJ)": 101.0, "r²SCAN-D4": 104.7, "CCSD(T)": 98.9, "range": "9.8 kJ/mol, 10% of their mean size", "signs": "agree"}, "of_which_zero_point_kJ_mol": -0.9, "reaction_entropy_at_298_K_J_mol_K": 27.1, "ωB97M-V_reaction_free_energy_at_1_bar_kJ_mol": {"100 °C": 84.9, "200 °C": 82.4, "300 °C": 80.0, "400 °C": 77.5}, "paths": [{"whole_spin": "singlet", "tries": 192, "path": "The lowest found. A lower one may exist.", "stages": [{"saddle_between": "the reactants' complex and the products' complex, by descents in DFT", "imaginary_mode_cm-1": "202i", "enthalpy_over_the_free_reactants_at_298_K_kJ_mol": {"ωB97M-V": 85.1, "PW6B95-D3(BJ)": 80.3, "PBE0-D3(BJ)": 87.6, "r²SCAN-D4": 85.2, "CCSD(T)": 87.8, "range": "7.5 kJ/mol, 9% of their mean size", "signs": "agree"}, "of_which_zero_point_kJ_mol": 7.3, "entropy_at_298_K_J_mol_K": -157.4, "parting": ["Hf–F 2.15 Å, order 0.40", "Si–H 1.72 Å, order 0.48"], "forming": ["Hf–H 1.99 Å, order 0.43", "Si–F 1.82 Å, order 0.62"], "other_bonds_between_the_two": ["Hf–Si 3.03 Å, order 0.17"], "charge_on_the_first_reactants_atoms_e": -0.1, "structure_Å": "Hf 0.00 0.00 0.00; F 1.85 -0.03 -0.49; F -0.76 -1.65 -0.53; F 0.51 -0.61 2.00; F -0.81 1.26 -1.18; Si -0.40 0.66 2.93; H -1.24 0.59 1.44; H 0.34 0.16 4.13; H -1.78 0.84 3.46; Si 0.51 2.59 2.03; H -0.52 3.62 1.77; H 0.97 2.11 0.68; H 1.71 3.17 2.68"}], "lowest_complexes_found": [{"what": "the products' complex", "enthalpy_over_the_free_reactants_at_298_K_kJ_mol": {"ωB97M-V": 50.7, "PW6B95-D3(BJ)": 53.7, "PBE0-D3(BJ)": 60.9, "r²SCAN-D4": 61.5, "range": "10.8 kJ/mol, 19% of their mean size", "signs": "agree"}, "entropy_at_298_K_J_mol_K": -135.2, "parting": ["Hf–F 2.31 Å, order 0.23", "Si–H 2.62 Å, order 0.04"], "forming": ["Hf–H 1.88 Å, order 0.88", "Si–F 1.68 Å, order 0.82"], "charge_on_the_first_reactants_atoms_e": -0.1}]}], "rates": {"°C": [100, 200, 300, 400], "log10_rate_constant_cm3_per_molecule_and_s": {"ωB97M-V": [-26.6, -24.0, -22.2, -21.0], "PW6B95-D3(BJ)": [-25.9, -23.4, -21.8, -20.6], "PBE0-D3(BJ)": [-27.0, -24.2, -22.5, -21.2], "r²SCAN-D4": [-26.6, -24.0, -22.2, -21.0], "CCSD(T)": [-27.0, -24.3, -22.5, -21.2], "range": [1.1, 0.9, 0.7, 0.6]}, "ωB97M-V_log10_chance_per_collision": [-17.1, -14.5, -12.8, -11.6], "ωB97M-V_limited_at_300_°C_by": "a saddle", "ωB97M-V_tunnelling_factor_at_the_highest_saddle": [1.0, 1.0, 1.0, 1.0]}, "run_times": ["search over shapes, conformers and spins, with the learned potential OrbMol-v2, 4 runs (5 to 8 atoms): 16 to 17 s each on 4 vCPUs (AMD EPYC, Intel Xeon).", "ωB97X-D3(BJ) relaxations and vibrations, and single points in four functionals, in PySCF (5 atoms): 80 s on 8 vCPUs (AMD EPYC).", "ωB97X-D3(BJ) relaxations and vibrations, and single points in four functionals, in PySCF, 3 runs (5 to 8 atoms): 60 to 95 s each on 4 vCPUs (AMD EPYC).", "search for a reaction's path, with the learned potential OrbMol-v2, 2 runs (13 atoms): 238 to 426 s each on 16 vCPUs (AMD EPYC).", "ωB97X-D3(BJ) saddle search and vibrations, and single points in four functionals, in PySCF (13 atoms): 1,811 s on 8 vCPUs (AMD EPYC).", "ωB97X-D3(BJ) relaxation of a complex, its vibrations, and single points in four functionals, in PySCF (13 atoms): 880 s on 8 vCPUs (AMD EPYC).", "CCSD(T) in a triple-zeta basis, and MP2 in that and a quadruple-zeta one, in PySCF (13 atoms): 2,796 s on 16 vCPUs (AMD EPYC).", "CCSD(T) in a triple-zeta basis, and MP2 in that and a quadruple-zeta one, in PySCF, 2 runs (5 atoms): 102 to 209 s each on 8 vCPUs (AMD EPYC).", "CCSD(T) in a triple-zeta basis, and MP2 in that and a quadruple-zeta one, in PySCF, 2 runs (8 atoms): 59 to 89 s each on 4 vCPUs (AMD EPYC)."]}